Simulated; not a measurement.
{"material": "I4/mmm WSi₂(001) on Pca2₁ HfO₂(100)", "family": "metals on semiconductors and insulators", "design": {"substrate": "HfO2 Pca2_1", "film": "WSi2", "fit": 1}, "method": "One abrupt interface between two stoichiometric slabs in vacuum, at 0 K, with the film strained to the substrate. Indices are on the axes of each space group's standard setting. Each crystal was relaxed beforehand in r²SCAN+rVV10 in VASP. The learned potential PET-MAD ranked its faces and endings, and with D3 chose the arrangement, and but for magnetic metals and some other magnets set the film's thinning and inner displacements and each slab's far face, which DFT holds as they are. r²SCAN+rVV10 in our DFT code (PAW, 480 eV, dipole correction) relaxed up to 6 Å on each side of the interface, and the same atoms of each slab alone, for up to three pairs of endings. The values are those of the pair with the highest work of separation less the cost of its two cuts, which is the potential's less what the bare slabs gain in DFT. Band edges are those of the unstrained bulk crystals in HSE06, plus any spin–orbit shift from r²SCAN in VASP, lined up by the atoms' potentials in each slab's middle, and followed to the interface along any field there.", "check_against_measurements": {"summary": "The barriers were compared with published measurements on 249 pairs, whatever face was measured and with a pair's two barriers related by its measured gap, and were 0.45 eV off for electrons and 0.53 for holes (root mean square), with the largest misses on wide gaps. Their differences between two substrates under one metal beat predicting none, though for electrons only narrowly without the gaps of over 5 eV, but those between two metals on one substrate didn't: they were 0.44 eV off against 0.38, though 70% of those measured at 0.2 eV or more had the right sign. The works were compared with those of 62 pairs, mostly from liquid drops on ceramics or glass and then raised by 28% (the median by which the solid metals' calculated surface energies exceed their liquids' measured surface tensions), and were 0.76 J/m² too high on average, most of all on nitrides, SiC and diamond, and their differences were worse than predicting none (1.04 against 0.54 J/m²). The dipole is unchecked. Where two metals' barriers were calculated to differ by 0.65 eV or more, the measured difference was typically a third of that, so a ranking of metals is the calculation's, and may not hold in real contacts. The 25 electron barriers that were calculated at 0.6 eV or less, with 1.5 eV or more for holes, were 0.5 eV too low on average. About a fifth of the library was added after this comparison: most of its magnets, ordered alloys and semimetals, every crystal of over 24 atoms, and those with Pr, Nd or a noble gas. Eleven electron barriers with those metals, seven of them Cr's, were then 0.77 eV off, or 0.43 without Cr on BN, which was 2.2 eV too low. Three more were stopped unfinished.", "properties": {"electron barrier": {"bar": "missed, with an error in a change of substrate of 0.63 eV, against a bar of 0.40 and 1.31 for predicting no change", "least_change_taken_as_resolved": "0.65 eV"}, "hole barrier": {"bar": "missed, with an error in a change of substrate of 0.80 eV, against a bar of 0.40 and 1.71 for predicting no change", "least_change_taken_as_resolved": "0.8 eV"}}, "failed": {"a barrier's change between two metals on one substrate": "an error of 0.44 eV, against a bar of 0.40 and 0.38 for predicting no change", "work of separation": "an error in a change of 1.04 J/m², against a bar of 0.45 and 0.54 for predicting no change"}}, "known_limit": "Against measurements of liquid metals on crystals with a gap, this method's works of separation did worse than predicting no change. They are those of ideal, clean faces, and can be many times the measured ones, above all on diamond, SiC and nitrides.", "warnings": ["Nothing tests how far the two crystals would react in time, or whether this interface could be grown. Other faces, endings or oxygen contents can give very different values."], "caution": "Some of these results are doubtful; see the notes after them.", "substrate": {"formula": "HfO2", "space_group": "Pca2_1", "lattice_lengths_A": [5.223, 5.015, 5.037], "face": "(100)", "cells_in_the_ending": 1, "outer_planes_before_relaxing": "O, O at 0.5 Å, Hf at 1.1 Å, Hf at 1.4 Å (the cut goes through a plane of O₂, and leaves it partly filled, with O)", "on_the_relaxed_bare_face": "each element's outermost atom lies at a depth of 0.0 Å for O and 0.9 Å for Hf", "hse06_gap_eV": 6.04, "r2scan_rvv10_gap_without_spin_orbit_coupling_eV": 4.95, "spin_orbit_coupling_included": true, "bare_ionisation_energy_eV": 8.81, "bare_electron_affinity_eV": 2.76}, "film": {"formula": "WSi2", "space_group": "I4/mmm", "lattice_lengths_A": [3.204, 3.204, 7.795], "face": "(001)", "cells_in_the_ending": 1, "outer_planes_before_relaxing": "Si, W at 1.3 Å, Si at 2.6 Å", "on_the_relaxed_bare_face": "each element's outermost atom lies at a depth of 0.0 Å for Si and 1.2 Å for W", "note": "The lattice lengths are the unstrained crystal's, and the bare levels the strained film's.", "bare_work_function_eV": 4.63}, "fit": "5 cells of WSi₂(001) on 2 of HfO₂(100), with [120] along [011], in 50.5 Å² and 129 atoms; the film is strained by −0.6% and −1.0% in the plane and +0.5% along its normal", "values": {"electron_barrier_eV": 1.37, "hole_barrier_eV": 4.67, "work_of_separation_J_per_m2": 1.83, "shortest_distance_across_A": 1.72, "interface_dipole_eV": 0.49}, "standard_errors": {}, "definitions": {"electron_barrier_eV": "The substrate's conduction edge less the Fermi level.", "hole_barrier_eV": "The Fermi level less the substrate's valence edge.", "work_of_separation_J_per_m2": "The energy to part the interface into two relaxed slabs, with the film still strained.", "shortest_distance_across_A": "The shortest distance between an atom of the substrate and one of the film.", "interface_dipole_eV": "How far joining raises the film's levels against the substrate's, from where a common vacuum level puts them."}, "search": ["the learned potential PET-MAD, with D3's dispersion, relaxed 32 placings, and has a work of separation of 1.77 J/m² for this one", "HfO₂ ends, before relaxing and in one cell of its face, in O, O at 0.5 Å, Hf at 1.1 Å, Hf at 1.4 Å (the cut goes through a plane of O₂, and leaves it partly filled, with O)", "WSi₂ ends, before relaxing and in one cell of its face, in Si, W at 1.3 Å, Si at 2.6 Å"], "other_endings": [], "bonding": "shortest distance across 1.72 Å (Si–O, the film's atom first); contacts within 1.17 times their covalent radii and 0.7 Å of both atoms' shortest: Si–O 5.9 per nm² at 1.72–1.76 Å, Si–Hf 5.9 per nm² at 2.64–3.25 Å", "structure": {"cell_A": [[5.015, 5.037, 0.0], [-5.015, 5.037, 0.0], [0.0, 0.0, 43.2]], "symbols": "O O Hf Hf O O O O Hf Hf O O O O Hf Hf O O O O Hf Hf O O O O Hf Hf O O O O Hf Hf O O O O Hf Hf O O O O Hf Hf O O O O Hf Hf O O O O Hf Hf O O O O Hf Hf O O O O Hf Hf O O O O Hf Hf O O O O Hf Hf O O Si W Si Si W Si Si W Si Si W Si Si W Si Si W Si Si W Si Si W Si Si W Si Si W Si Si W Si Si W Si Si W Si Si W Si Si W Si", "substrate_atoms": 84, "positions_from_the_learned_potential_A": [[0.01, 8.85, 6.65], [-2.55, 6.16, 6.84], [1.2, 2.53, 7.58], [-1.22, 4.99, 7.77], [2.72, 3.43, 8.45], [0.08, 1.29, 8.7], [0.11, 3.79, 9.24], [-2.28, 5.88, 9.58], [-1.2, 7.55, 10.17], [-3.84, 5.01, 10.5], [2.18, 3.27, 11.07], [-0.18, 6.3, 11.49], [-0.19, 8.81, 11.8], [-2.87, 5.73, 12.29], [1.17, 2.52, 12.8], [-1.17, 5.04, 13.15], [2.87, 3.21, 13.66], [0.2, 1.26, 14.2], [0.2, 3.78, 14.36], [-2.15, 5.73, 14.9], [-1.17, 7.56, 15.42], [-3.85, 5.04, 15.76], [2.15, 3.21, 16.27], [-0.2, 6.3, 16.81], [-0.2, 8.82, 16.97], [-2.87, 5.73, 17.51], [1.17, 2.52, 18.03], [-1.17, 5.04, 18.37], [2.87, 3.21, 18.89], [0.19, 1.26, 19.43], [0.2, 3.79, 19.67], [-2.18, 5.78, 20.15], [-1.19, 7.54, 20.64], [-3.87, 5.04, 20.96], [2.23, 3.32, 21.61], [-0.14, 6.37, 22.03], [-0.18, 8.88, 22.46], [-2.81, 5.87, 22.78], [1.14, 2.49, 23.17], [-1.19, 5.11, 23.61], [2.41, 3.44, 24.47], [-0.34, 1.77, 24.51], [0.01, 3.82, 6.65], [2.46, 6.16, 6.84], [1.2, 7.57, 7.58], [3.79, 4.99, 7.77], [-2.29, 3.43, 8.45], [0.08, 6.32, 8.7], [0.11, 8.83, 9.24], [2.74, 5.88, 9.58], [-1.2, 2.52, 10.17], [1.18, 5.01, 10.5], [-2.84, 3.27, 11.07], [-0.18, 1.26, 11.49], [-0.19, 3.77, 11.8], [2.15, 5.73, 12.29], [1.17, 7.56, 12.8], [3.85, 5.04, 13.15], [-2.15, 3.21, 13.66], [0.2, 6.3, 14.2], [0.2, 8.82, 14.36], [2.87, 5.73, 14.9], [-1.17, 2.52, 15.42], [1.17, 5.04, 15.76], [-2.87, 3.21, 16.27], [-0.2, 1.26, 16.81], [-0.2, 3.78, 16.97], [2.15, 5.73, 17.51], [1.17, 7.56, 18.03], [3.85, 5.04, 18.37], [-2.15, 3.21, 18.89], [0.18, 6.3, 19.44], [0.17, 8.82, 19.66], [2.84, 5.77, 20.13], [-1.19, 2.51, 20.63], [1.16, 5.09, 21.0], [-2.87, 3.27, 21.48], [-0.15, 1.27, 22.0], [-0.15, 3.84, 22.33], [2.28, 5.84, 22.76], [1.27, 7.6, 23.28], [3.83, 5.06, 23.73], [-2.24, 3.5, 24.05], [0.49, 6.15, 24.57], [-0.85, 2.16, 36.55], [0.16, 4.17, 35.25], [-0.85, 2.16, 34.0], [0.16, 4.17, 32.69], [-0.84, 2.16, 31.4], [0.16, 4.17, 30.09], [-0.84, 2.15, 28.78], [0.15, 4.15, 27.51], [-0.72, 2.1, 26.18], [1.16, 6.19, 36.55], [-2.85, 3.17, 35.25], [1.16, 6.19, 34.0], [-2.85, 3.17, 32.69], [1.16, 6.19, 31.4], [-2.85, 3.17, 30.08], [1.18, 6.18, 28.78], [-2.86, 3.15, 27.5], [0.99, 6.16, 26.21], [0.16, 9.21, 36.55], [-3.85, 6.19, 35.25], [0.16, 9.21, 34.0], [-3.85, 6.19, 32.69], [0.16, 9.21, 31.4], [-3.85, 6.18, 30.09], [0.17, 9.22, 28.75], [-3.82, 6.18, 27.54], [0.18, 9.16, 26.09], [2.16, 3.17, 36.55], [3.17, 5.18, 35.25], [2.16, 3.17, 34.0], [3.17, 5.18, 32.69], [2.17, 3.17, 31.4], [3.18, 5.18, 30.08], [2.16, 3.18, 28.8], [3.18, 5.2, 27.45], [2.24, 3.22, 26.2], [-1.85, 5.18, 36.55], [-0.84, 7.2, 35.25], [-1.85, 5.18, 34.0], [-0.84, 7.2, 32.69], [-1.84, 5.18, 31.4], [-0.84, 7.2, 30.1], [-1.84, 5.16, 28.78], [-0.86, 7.22, 27.59], [-1.86, 5.26, 26.2]], "relaxed_positions_A": [[0.01, 8.85, 6.65], [-2.55, 6.16, 6.84], [1.2, 2.53, 7.58], [-1.22, 4.99, 7.77], [2.72, 3.43, 8.45], [0.08, 1.29, 8.7], [0.11, 3.79, 9.24], [-2.28, 5.88, 9.58], [-1.2, 7.55, 10.17], [-3.84, 5.01, 10.5], [2.18, 3.27, 11.07], [-0.18, 6.3, 11.49], [-0.19, 8.81, 11.8], [-2.87, 5.73, 12.29], [1.17, 2.52, 12.8], [-1.17, 5.04, 13.15], [2.87, 3.21, 13.66], [0.2, 1.26, 14.2], [0.2, 3.78, 14.36], [-2.15, 5.73, 14.9], [-1.17, 7.56, 15.42], [-3.85, 5.04, 15.76], [2.15, 3.21, 16.27], [-0.2, 6.3, 16.81], [-0.2, 8.82, 16.97], [-2.87, 5.73, 17.51], [1.17, 2.52, 18.03], [-1.17, 5.04, 18.37], [2.87, 3.21, 18.89], [0.2, 1.25, 19.38], [0.2, 3.79, 19.64], [-2.16, 5.76, 20.13], [-1.16, 7.55, 20.66], [-3.85, 5.02, 20.96], [2.21, 3.28, 21.57], [-0.16, 6.34, 22.0], [-0.2, 8.86, 22.39], [-2.83, 5.81, 22.76], [1.12, 2.43, 23.16], [-1.2, 5.06, 23.61], [2.5, 3.29, 24.4], [-0.29, 1.65, 24.48], [0.01, 3.82, 6.65], [2.46, 6.16, 6.84], [1.2, 7.57, 7.58], [3.79, 4.99, 7.77], [-2.29, 3.43, 8.45], [0.08, 6.32, 8.7], [0.11, 8.83, 9.24], [2.74, 5.88, 9.58], [-1.2, 2.52, 10.17], [1.18, 5.01, 10.5], [-2.84, 3.27, 11.07], [-0.18, 1.26, 11.49], [-0.19, 3.77, 11.8], [2.15, 5.73, 12.29], [1.17, 7.56, 12.8], [3.85, 5.04, 13.15], [-2.15, 3.21, 13.66], [0.2, 6.3, 14.2], [0.2, 8.82, 14.36], [2.87, 5.73, 14.9], [-1.17, 2.52, 15.42], [1.17, 5.04, 15.76], [-2.87, 3.21, 16.27], [-0.2, 1.26, 16.81], [-0.2, 3.78, 16.97], [2.15, 5.73, 17.51], [1.17, 7.56, 18.03], [3.85, 5.04, 18.37], [-2.15, 3.21, 18.89], [0.2, 6.3, 19.41], [0.18, 8.82, 19.62], [2.86, 5.75, 20.11], [-1.18, 2.51, 20.65], [1.19, 5.07, 21.02], [-2.88, 3.23, 21.46], [-0.14, 1.26, 21.93], [-0.15, 3.8, 22.3], [2.27, 5.8, 22.75], [1.23, 7.6, 23.3], [3.77, 4.97, 23.77], [-2.22, 3.41, 24.04], [0.44, 6.14, 24.54], [-0.8, 2.07, 36.49], [0.21, 4.08, 35.19], [-0.8, 2.07, 33.94], [0.21, 4.08, 32.63], [-0.79, 2.07, 31.34], [0.2, 4.08, 30.04], [-0.79, 2.04, 28.72], [0.2, 4.04, 27.41], [-0.67, 2.02, 26.13], [1.21, 6.1, 36.49], [-2.8, 3.07, 35.19], [1.21, 6.1, 33.94], [-2.8, 3.07, 32.63], [1.21, 6.1, 31.34], [-2.81, 3.07, 30.03], [1.2, 6.08, 28.73], [-2.8, 3.03, 27.46], [1.01, 6.04, 26.16], [0.2, 9.12, 36.49], [-3.8, 6.1, 35.19], [0.21, 9.12, 33.94], [-3.8, 6.1, 32.63], [0.21, 9.12, 31.34], [-3.79, 6.1, 30.04], [0.23, 9.14, 28.69], [-3.77, 6.09, 27.48], [0.22, 9.07, 26.02], [2.21, 3.08, 36.49], [3.22, 5.09, 35.19], [2.21, 3.07, 33.94], [3.22, 5.09, 32.63], [2.22, 3.08, 31.34], [3.23, 5.09, 30.04], [2.2, 3.1, 28.74], [3.21, 5.14, 27.28], [2.3, 3.14, 26.14], [-1.8, 5.09, 36.49], [-0.8, 7.1, 35.19], [-1.8, 5.09, 33.94], [-0.79, 7.1, 32.63], [-1.8, 5.09, 31.34], [-0.79, 7.11, 30.06], [-1.79, 5.06, 28.71], [-0.82, 7.15, 27.54], [-1.8, 5.12, 26.18]], "largest_force_eV_per_A": 0.036}, "notes_on_the_results": {"warnings": ["HfO₂'s bare levels, and so the dipole, are those of its partly filled plane, and may be far from a real surface's. So may the line-up, where the crystals hardly bond."]}, "run_times": ["structure search with the learned potential PET-MAD and D3 (129 atoms): 281 s on 16 vCPUs (AMD EPYC).", "r²SCAN+rVV10 potentials and edges of a bulk crystal in our DFT code (12 atoms): 10 s on 16 vCPUs (Intel Xeon).", "HSE06 band edges of a bulk crystal in our DFT code (12 atoms): 11 s on 16 vCPUs (AMD EPYC).", "r²SCAN+rVV10 relaxation of a slab in our DFT code, 3 runs (45 to 129 atoms): 27 to 510 s each on 16 vCPUs (AMD EPYC).", "r²SCAN+rVV10 single point of a slab in our DFT code, 3 runs (45 to 129 atoms): 31 to 364 s each on 16 vCPUs (AMD EPYC, Intel Xeon)."]}